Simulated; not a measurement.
{"reaction": "Pt(CH2CHCH2)2 + CH3CH2OH → Pt(CH2CHCH2)(CH3CH2O) + CH3CHCH2", "what": "Protolysis in the gas: the CH3CH2O of CH3CH2OH takes the place of CH2CHCH2 on Pt, and that leaves with its H.", "abbreviations": {"CH2CHCH2": "allyl"}, "about": "One reaction of two uncharged molecules in the gas. The first is a precursor for atomic layer or chemical vapour deposition, a fragment of one or the product of its earlier exchanges, and the other a co-reactant, etchant, by-product or radical that it may meet. Such reactions run where doses overlap, and are only analogues of those on a surface. The reaction was listed by rule, so the same pair may react faster in another way, and its molecules may never have been made. Each is taken as a monomer, though some, such as BH3 and many of Al's, dimerise. Formulas show which atoms are joined, and no multiple bonds.", "method": {"program": "PySCF 2.15.1, in Gaussian basis sets with density fitting. Elements beyond Kr have scalar-relativistic core potentials, and lighter ones no relativity.", "search": "The learned potential OrbMol-v2 searched each molecule's shapes, conformers and spins. It sought the path from random guesses with the bonds half made, and by drawing the free molecules together, and followed each saddle down on both sides. Isomers of one complex are taken to interconvert freely.", "structures": "The lowest few forms of each molecule and the lowest path's saddles were relaxed in ωB97X-D3(BJ), in def2-TZVP with def2-SVP on C and H. So were that path's intermediates, and the reactants' complex and the deepest one where the potential binds them by over 34 kJ/mol, in one whole spin. That functional also gave the harmonic vibrations (by finite differences), the dipoles, the Mayer bond orders and the Hirshfeld charges, whose free atoms are spherical, spin-restricted Hartree–Fock ones.", "energies": "Single points on those structures in def2-TZVPD, with no counterpoise correction. ωB97M-V is the main method, and each molecule has the spin that is lowest in it. Open shells are unrestricted, and so is a singlet saddle, pair's complex or molecule with a partly filled d shell, where ωB97X-D3(BJ) finds that lower. Those states were tested for stability only in that functional, from which the others start. The d⁰ molecules of Cr, Ru and Os were tested too, unless a doubt says otherwise, but are taken as open shells only where all four functionals prefer that by 8 kJ/mol or more, since exact exchange favours it. Other singlet molecules are restricted and untested. r²SCAN has no exact exchange, and usually puts barriers too low. Spin–orbit coupling is left out, but for the levels of free O, OH and halogen atoms, which are from separate first-order PBE0 runs in our DFT code.", "CCSD(T)": "On restricted Hartree–Fock orbitals with a frozen core, in def2-TZVPP, plus MP2's change on going to def2-QZVPP. It isn't extrapolated to a complete basis. Transition metals' outer s and p shells, and the d shells of Ga to Br and In to I, are correlated in these valence bases with no counterpoise correction, which overbinds their saddles and complexes (by up to 26 kJ/mol, or 39%, in a few tests in MP2).", "thermal_terms": "Ideal gases at 1 bar, of rigid rotors with unscaled harmonic vibrations, each in one conformer. The entropy of modes under about 100 cm⁻¹ is damped by Grimme's formula. All the methods share these terms.", "rates": "Transition-state theory from the free reactants over each saddle, with Eckart's tunnelling. That is in series with their meeting, as hard spheres 5 Å across, and with the products' parting, by detailed balance with such a meeting (or for a single product, with its falling apart at kT/h). They're forward rates, in the limit of high pressure, with any complex in a steady state. An error of 10 kJ/mol changes one eightfold at 300 °C. The shared entropies' error can be tenfold too, and isn't in the spread."}, "known_errors": ["Against measurements on small molecules, ωB97M-V missed three of our five marks. Its reaction enthalpies are off by 7 kJ/mol on average (8%) in 27 cases with no transition metal, which passed, and by 20 (24%) in 14 with one, which missed. Its 16 rates of abstraction are off threefold on average, which passed. Its 12 other rates are off twentyfold, and their changes between like cases by 106%, which missed. The worst are its only two of transition metals: Ti(NMe2)4 with NH3 is ten million times too slow, for no known reason, and Fe(CO)4 with H2, which changes spin, 20,000 times too fast. Its 20 activation energies are off by 7 kJ/mol (42%), which missed. In that order CCSD(T), which lacks that Ti case, is off by 6%, 16%, elevenfold, eightfold and 21%. Four more cases have no calculated rate. Nearly all the rates are of silanes and germanes, and none is of Mo, W, Ru, Rh or Ir, nor of an exchange between centres, a silylation, an addition to an oxo or a transfer of O.", "In 47 random cases with a rate, most of them small, a separate search from other random starts gave one over ten times higher in 1 (2%), by 300,000 times, and over ten times lower in 2.", "DFT refines only the potential's lowest saddle for a stage, unless that fails. "], "molecules": {"Pt(CH2CHCH2)2": {"spin": "singlet", "reacting_bonds": ["Pt–C 2.11 Å, order 0.43; summed over that group's 3 donor atoms, 1.77"], "charges_e": ["Pt +0.27"], "dipole_D": 0.32, "symmetry_number": 2}, "CH3CH2OH": {"spin": "singlet", "reacting_bonds": ["H–O 0.96 Å, order 0.98"], "dipole_D": 1.66, "symmetry_number": 1}, "Pt(CH2CHCH2)(CH3CH2O)": {"spin": "singlet", "reacting_bonds": ["Pt–O 1.91 Å, order 0.88"], "charges_e": ["Pt +0.30"], "dipole_D": 2.88, "symmetry_number": 1}, "CH3CHCH2": {"spin": "singlet", "reacting_bonds": ["H–C 1.10 Å, order 0.96"], "dipole_D": 0.39, "symmetry_number": 1}}, "reaction_enthalpy_at_298_K_kJ_mol": {"ωB97M-V": 69.9, "PBE0-D3(BJ)": 68.3, "r²SCAN-D4": 51.6, "CCSD(T)": 62.4, "range": "18.3 kJ/mol, 29% of their mean size", "signs": "agree"}, "of_which_zero_point_kJ_mol": -1.7, "reaction_entropy_at_298_K_J_mol_K": 25.6, "ωB97M-V_reaction_free_energy_at_1_bar_kJ_mol": {"100 °C": 61.0, "200 °C": 59.7, "300 °C": 58.6, "400 °C": 57.7}, "paths": [{"whole_spin": "singlet", "tries": 184, "path": "The lowest found. A lower one may exist.", "stages": [{"saddle_between": "the reactants' complex and the products' complex, by descents on the potential, whose saddle is like this one", "imaginary_mode_cm-1": "1267i", "enthalpy_over_the_free_reactants_at_298_K_kJ_mol": {"ωB97M-V": 59.2, "PW6B95-D3(BJ)": 62.4, "PBE0-D3(BJ)": 49.2, "r²SCAN-D4": 34.9, "range": "27.5 kJ/mol, 53% of their mean size", "signs": "agree"}, "of_which_zero_point_kJ_mol": -7.8, "entropy_at_298_K_J_mol_K": -167.5, "parting": ["Pt–C 2.21 Å, order 0.55; summed over that group's 3 donor atoms, 0.76", "H–O 1.26 Å, order 0.37"], "forming": ["Pt–O 2.05 Å, order 0.46", "H–C 1.34 Å, order 0.57"], "charge_on_the_first_reactants_atoms_e": 0.09, "structure_Å": "Pt 0.00 0.00 0.00; C -1.85 2.89 0.24; H -1.66 3.44 -0.69; H -2.31 3.48 1.04; C -2.25 1.54 0.12; H -2.76 1.10 0.98; C -1.91 0.65 -0.92; H -1.61 1.09 -1.88; H -2.50 -0.26 -1.00; C -0.36 -2.03 -0.40; H -0.90 -2.32 -1.31; H -0.75 -2.48 0.52; C 1.03 -1.74 -0.51; H 1.51 -1.70 -1.50; C 1.69 -1.15 0.61; H 2.70 -0.76 0.48; H 1.46 -1.52 1.62; C 0.54 1.52 3.05; H 1.14 1.71 3.96; H 0.41 0.43 2.93; H -0.45 1.97 3.19; C 1.22 2.11 1.82; H 1.35 3.20 1.94; H 2.23 1.67 1.69; O 0.49 1.90 0.63; H -0.60 2.55 0.58"}], "lowest_complexes_found": [{"what": "the products' complex", "enthalpy_over_the_free_reactants_at_298_K_kJ_mol": {"ωB97M-V": -11.9, "PW6B95-D3(BJ)": -7.3, "PBE0-D3(BJ)": -11.1, "r²SCAN-D4": -26.4, "range": "19.1 kJ/mol, 135% of their mean size", "signs": "agree"}, "entropy_at_298_K_J_mol_K": -160.6, "parting": ["Pt–C 2.18 Å, order 0.55; summed over that group's 3 donor atoms, 1.07", "H–O 3.49 Å, order 0.00"], "forming": ["Pt–O 2.00 Å, order 0.65", "H–C 1.10 Å, order 0.96"], "charge_on_the_first_reactants_atoms_e": 0.31}]}], "rates": {"°C": [100, 200, 300, 400], "log10_rate_constant_cm3_per_molecule_and_s": {"ωB97M-V": [-23.6, -21.7, -20.5, -19.6], "PBE0-D3(BJ)": [-22.2, -20.6, -19.6, -18.8], "r²SCAN-D4": [-20.1, -19.0, -18.3, -17.7], "range": [3.5, 2.7, 2.2, 1.9]}, "ωB97M-V_log10_chance_per_collision": [-14.1, -12.3, -11.1, -10.3], "ωB97M-V_limited_at_300_°C_by": "a saddle", "ωB97M-V_tunnelling_factor_at_the_highest_saddle": [1.0, 1.0, 1.0, 1.0]}, "doubts": ["Some of these results are doubtful; see the notes after them."], "notes_on_the_results": {"doubts": ["Pt(CH2CHCH2)(CH3CH2O) didn't converge in PW6B95-D3(BJ)."]}, "run_times": ["search over shapes, conformers and spins, with the learned potential OrbMol-v2, 4 runs (9 to 17 atoms): 20 to 99 s each on 4 vCPUs (AMD EPYC, Intel Xeon).", "ωB97X-D3(BJ) relaxations and vibrations, and single points in four functionals, in PySCF, 2 runs (17 atoms): 759 to 2,958 s each on 8 vCPUs (AMD EPYC).", "ωB97X-D3(BJ) relaxations and vibrations, and single points in four functionals, in PySCF, 2 runs (9 atoms): 112 to 117 s each on 4 vCPUs (AMD EPYC, Intel Xeon).", "search for a reaction's path, with the learned potential OrbMol-v2, 2 runs (26 atoms): 656 to 1,076 s each on 16 vCPUs (AMD EPYC, Intel Xeon).", "ωB97X-D3(BJ) saddle search and vibrations, and single points in four functionals, in PySCF (26 atoms): 5,214 s on 8 vCPUs (Intel Xeon).", "ωB97X-D3(BJ) relaxation of a complex, its vibrations, and single points in four functionals, in PySCF (26 atoms): 2,979 s on 8 vCPUs (AMD EPYC).", "CCSD(T) in a triple-zeta basis, and MP2 in that and a quadruple-zeta one, in PySCF, 2 runs (17 atoms): 2,247 to 3,687 s each on 32 vCPUs (AMD EPYC, Intel Xeon).", "CCSD(T) in a triple-zeta basis, and MP2 in that and a quadruple-zeta one, in PySCF, 2 runs (9 atoms): 73 to 78 s each on 4 vCPUs (Intel Xeon)."]}